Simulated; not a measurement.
{"material": "P4/mmm MnIr(101) on R-3m MgCN₂(01-12)", "family": "metals on semiconductors and insulators", "design": {"substrate": "MgCN2", "film": "MnIr", "fit": 1}, "method": "One abrupt interface between two stoichiometric slabs in vacuum, at 0 K, with the film strained to the substrate. Indices are on the axes of each space group's standard setting. Each crystal was relaxed beforehand in r²SCAN+rVV10 in VASP. The learned potential PET-MAD ranked its faces and endings, and with D3 chose the arrangement, and but for magnetic metals and some other magnets set the film's thinning and inner displacements and each slab's far face, which DFT holds as they are. r²SCAN+rVV10 in our DFT code (PAW, 480 eV, dipole correction) relaxed up to 6 Å on each side of the interface, and the same atoms of each slab alone, for up to three pairs of endings. The values are those of the pair with the highest work of separation less the cost of its two cuts, which is the potential's less what the bare slabs gain in DFT. Band edges are those of the unstrained bulk crystals in HSE06, plus any spin–orbit shift from r²SCAN in VASP, lined up by the atoms' potentials in each slab's middle, and followed to the interface along any field there.", "check_against_measurements": {"summary": "The barriers were compared with published measurements on 249 pairs, whatever face was measured and with a pair's two barriers related by its measured gap, and were 0.45 eV off for electrons and 0.53 for holes (root mean square), with the largest misses on wide gaps. Their differences between two substrates under one metal beat predicting none, though for electrons only narrowly without the gaps of over 5 eV, but those between two metals on one substrate didn't: they were 0.44 eV off against 0.38, though 70% of those measured at 0.2 eV or more had the right sign. The works were compared with those of 62 pairs, mostly from liquid drops on ceramics or glass and then raised by 28% (the median by which the solid metals' calculated surface energies exceed their liquids' measured surface tensions), and were 0.76 J/m² too high on average, most of all on nitrides, SiC and diamond, and their differences were worse than predicting none (1.04 against 0.54 J/m²). The dipole is unchecked. Where two metals' barriers were calculated to differ by 0.65 eV or more, the measured difference was typically a third of that, so a ranking of metals is the calculation's, and may not hold in real contacts. The 25 electron barriers that were calculated at 0.6 eV or less, with 1.5 eV or more for holes, were 0.5 eV too low on average. About a fifth of the library was added after this comparison: most of its magnets, ordered alloys and semimetals, every crystal of over 24 atoms, and those with Pr, Nd or a noble gas. Eleven electron barriers with those metals, seven of them Cr's, were then 0.77 eV off, or 0.43 without Cr on BN, which was 2.2 eV too low. Three more were stopped unfinished.", "properties": {"electron barrier": {"bar": "missed, with an error in a change of substrate of 0.63 eV, against a bar of 0.40 and 1.31 for predicting no change", "least_change_taken_as_resolved": "0.65 eV"}, "hole barrier": {"bar": "missed, with an error in a change of substrate of 0.80 eV, against a bar of 0.40 and 1.71 for predicting no change", "least_change_taken_as_resolved": "0.8 eV"}}, "failed": {"a barrier's change between two metals on one substrate": "an error of 0.44 eV, against a bar of 0.40 and 0.38 for predicting no change", "work of separation": "an error in a change of 1.04 J/m², against a bar of 0.45 and 0.54 for predicting no change"}}, "known_limit": "Against measurements of liquid metals on crystals with a gap, this method's works of separation did worse than predicting no change. They are those of ideal, clean faces, and can be many times the measured ones, above all on diamond, SiC and nitrides. Our DFT code often warns that a k-mesh, which is shifted off Γ, lacks the crystal's symmetry. For 107 bulk crystals with that warning, the HSE06 gaps were within 0.1 eV of VASP's. Its effect on the slabs is untested.", "warnings": ["r²SCAN often makes a magnetic metal's moments too large, as it may MnIr's.", "Nothing tests how far the two crystals would react in time, or whether this interface could be grown. Other faces, endings or oxygen contents can give very different values."], "substrate": {"formula": "MgCN2", "space_group": "R-3m", "lattice_lengths_A": [3.243, 3.243, 14.116], "face": "(01-12)", "cells_in_the_ending": 1, "outer_planes_before_relaxing": "N, MgC at 0.5 Å, N at 0.9 Å, N at 2.6 Å", "on_the_relaxed_bare_face": "each element's outermost atom lies at a depth of 0.0 Å for N, 0.3 Å for C and 0.5 Å for Mg", "hse06_gap_eV": 5.03, "r2scan_rvv10_gap_without_spin_orbit_coupling_eV": 4.21, "spin_orbit_coupling_included": false, "bare_ionisation_energy_eV": 6.16, "bare_electron_affinity_eV": 1.13}, "film": {"formula": "MnIr", "space_group": "P4/mmm", "lattice_lengths_A": [2.728, 2.728, 3.598], "face": "(101)", "cells_in_the_ending": 1, "outer_planes_before_relaxing": "Mn₂Ir₂, Mn₂Ir₂ at 2.2 Å", "on_the_relaxed_bare_face": "each element's outermost atom lies at a depth of 0.0 Å for Mn and 0.1 Å for Ir", "note": "The lattice lengths are the unstrained crystal's, and the bare levels the strained film's.", "bare_work_function_eV": 4.99}, "fit": "2 cells of MnIr(101) on 3 of MgCN₂(01-12), with [1-1-1] along [01-1-1], in 49.3 Å² and 132 atoms; the film is strained by +4.6% and −4.4% in the plane and −0.1% along its normal", "values": {"electron_barrier_eV": 2.51, "hole_barrier_eV": 2.52, "work_of_separation_J_per_m2": 0.81, "shortest_distance_across_A": 2.24, "interface_dipole_eV": 1.35}, "standard_errors": {}, "definitions": {"electron_barrier_eV": "The substrate's conduction edge less the Fermi level.", "hole_barrier_eV": "The Fermi level less the substrate's valence edge.", "work_of_separation_J_per_m2": "The energy to part the interface into two relaxed slabs, with the film still strained.", "shortest_distance_across_A": "The shortest distance between an atom of the substrate and one of the film.", "interface_dipole_eV": "How far joining raises the film's levels against the substrate's, from where a common vacuum level puts them."}, "search": ["the learned potential PET-MAD, with D3's dispersion, relaxed 32 placings, and has a work of separation of 0.99 J/m² for this one", "MgCN₂ ends, before relaxing and in one cell of its face, in N, MgC at 0.5 Å, N at 0.9 Å, N at 2.6 Å", "MnIr ends, before relaxing and in one cell of its face, in Mn₂Ir₂, Mn₂Ir₂ at 2.2 Å", "MnIr's (101) is (111) on the fcc-like axes that are often used for it", "the potential has no spin, and was given V in place of Mn", "in the search, magnetic MnIr kept its bulk's structure throughout"], "other_endings": [], "bonding": "shortest distance across 2.24 Å (Mn–N, the film's atom first); contacts within 1.17 times their covalent radii and 0.7 Å of both atoms' shortest: Mn–N 4.1 per nm² at 2.24–2.26 Å, Ir–N 2.0 per nm² at 2.37 Å, Ir–Mg 4.1 per nm² at 2.83–3.01 Å, Mn–Mg 2.0 per nm² at 3.16 Å", "magnetism": ["bulk MnIr is antiferromagnetic, with 3.4 µB on Mn, which came lowest from 6 collinear starts in VASP's r²SCAN before it was relaxed, by 252 meV for each magnetic atom; longer and non-collinear orders weren't tried, and the real crystal's may differ", "in our DFT code's spheres, which differ from VASP's, its magnetic atoms nearest the interface have 3.5 to 3.7 µB on Mn, against 3.8 µB on Mn at the bare face; inside the slab they have 3.3 µB on Mn", "MnIr's cells are counted as magnetic ones, and its slab's moments needn't cancel", "with spins started as in the bulk, the joined cell has 0.3 µB, and its parts 0.0"], "moments_of_the_structures_atoms_bohr_magnetons": [0.0, -0.0, -0.0, -0.0, -0.0, 0.0, 0.0, -0.0, 0.0, 0.0, 0.0, -0.0, 0.0, 0.0, 0.0, 0.0, 0.0, 0.0, -0.0, 0.0, -0.0, 0.0, 0.0, -0.0, -0.0, -0.0, -0.0, 0.0, -0.0, -0.0, 0.0, -0.0, -0.0, 0.0, 0.0, -0.0, -0.0, -0.0, 0.0, -0.0, -0.0, 0.0, 0.0, 0.0, 0.0, -0.0, 0.0, 0.0, 0.0, 0.0, 0.0, 0.0, 0.0, -0.0, 0.01, -0.0, 0.0, -0.0, 0.0, -0.0, 0.0, -0.0, 0.0, -0.0, 0.0, -0.0, 0.0, -0.0, -0.0, -0.0, 0.0, 0.0, -0.0, -0.0, -0.0, 0.0, -0.0, 0.0, 0.0, 0.0, 0.0, 0.0, -0.0, 0.01, 3.75, -0.03, -3.75, 0.02, 3.41, -0.07, -3.4, 0.06, 3.33, -0.06, -3.32, 0.06, 3.31, -0.08, -3.32, 0.07, 3.35, -0.06, -3.37, 0.07, 3.66, -0.0, -3.66, 0.12, 3.75, -0.02, -3.75, 0.04, 3.41, -0.05, -3.4, 0.06, 3.3, -0.06, -3.31, 0.06, 3.32, -0.04, -3.31, 0.06, 3.38, -0.06, -3.37, 0.12, 3.54, -0.01, -3.51, -0.02], "structure": {"cell_A": [[0.0, 5.064, 0.0], [-9.729, 0.0, 0.0], [0.0, 0.0, 43.2]], "symbols": "N Mg C N N Mg C N N Mg C N N Mg C N N Mg C N N Mg C N N Mg C N N Mg C N N Mg C N N Mg C N N Mg C N N Mg C N N Mg C N N Mg C N N Mg C N N Mg C N N Mg C N N Mg C N N Mg C N N Mg C N N Mg C N Mn Ir Mn Ir Mn Ir Mn Ir Mn Ir Mn Ir Mn Ir Mn Ir Mn Ir Mn Ir Mn Ir Mn Ir Mn Ir Mn Ir Mn Ir Mn Ir Mn Ir Mn Ir Mn Ir Mn Ir Mn Ir Mn Ir Mn Ir Mn Ir", "substrate_atoms": 84, "positions_from_the_learned_potential_A": [[-4.87, 2.48, 6.83], [-3.24, 3.78, 7.27], [-4.86, 1.31, 7.16], [-4.86, 0.13, 7.52], [-3.24, 3.56, 9.4], [-4.87, 4.95, 9.77], [-6.49, 2.41, 9.82], [-6.49, 1.26, 10.23], [-4.86, 4.58, 11.95], [-6.49, 0.91, 12.4], [-4.86, 3.44, 12.4], [-4.86, 2.3, 12.85], [-3.24, 0.56, 14.56], [-4.86, 1.95, 15.01], [-3.24, 4.48, 15.01], [-6.49, 3.34, 15.46], [-4.86, 1.59, 17.17], [-6.49, 2.99, 17.62], [-4.86, 0.46, 17.62], [-4.86, 4.38, 18.07], [-3.26, 2.62, 19.81], [-4.87, 4.05, 20.18], [-6.49, 1.51, 20.26], [-6.51, 0.37, 20.71], [-4.86, 3.72, 22.51], [-6.48, 0.02, 22.82], [-4.84, 2.54, 22.81], [-4.81, 1.36, 23.1], [-1.62, 2.48, 6.83], [-0.0, 3.78, 7.27], [-1.62, 1.31, 7.16], [-1.62, 0.13, 7.52], [-0.0, 3.56, 9.4], [-1.62, 4.95, 9.77], [-3.24, 2.41, 9.82], [-3.24, 1.26, 10.23], [-1.62, 4.58, 11.95], [-3.24, 0.91, 12.4], [-1.62, 3.44, 12.4], [-1.62, 2.3, 12.85], [-0.0, 0.56, 14.56], [-1.62, 1.95, 15.01], [-0.0, 4.48, 15.01], [-3.24, 3.34, 15.46], [-1.62, 1.59, 17.17], [-3.24, 2.99, 17.62], [-1.62, 0.46, 17.62], [-1.62, 4.38, 18.07], [-9.72, 2.61, 19.8], [-1.61, 4.01, 20.19], [-3.23, 1.49, 20.24], [-3.2, 0.34, 20.68], [-1.63, 3.5, 22.37], [-3.26, 5.03, 22.75], [-1.66, 2.46, 23.02], [-1.66, 1.33, 23.55], [-8.11, 2.48, 6.83], [-6.49, 3.78, 7.27], [-8.11, 1.31, 7.16], [-8.11, 0.13, 7.52], [-6.49, 3.56, 9.4], [-8.11, 4.95, 9.77], [-0.0, 2.41, 9.82], [-0.0, 1.26, 10.23], [-8.11, 4.58, 11.95], [0.0, 0.91, 12.4], [-8.11, 3.44, 12.4], [-8.11, 2.3, 12.85], [-6.49, 0.56, 14.56], [-8.11, 1.95, 15.01], [-6.49, 4.48, 15.01], [-9.73, 3.34, 15.46], [-8.11, 1.59, 17.17], [0.0, 2.99, 17.62], [-8.11, 0.46, 17.62], [-8.11, 4.38, 18.07], [-6.47, 2.64, 19.81], [-8.11, 4.04, 20.19], [-0.01, 1.5, 20.3], [-0.03, 0.38, 20.8], [-8.09, 3.62, 22.35], [-9.72, 4.96, 22.88], [-8.14, 2.57, 22.96], [-8.19, 1.46, 23.51], [-4.27, 3.3, 36.37], [-6.71, 4.56, 36.37], [-6.71, 2.03, 36.37], [-4.27, 0.76, 36.37], [-5.82, 0.64, 34.2], [-3.39, 4.44, 34.2], [-3.39, 1.91, 34.2], [-5.82, 3.18, 34.2], [-2.5, 0.52, 32.03], [-4.93, 1.79, 32.03], [-4.93, 4.32, 32.03], [-2.5, 3.06, 32.03], [-4.04, 2.93, 29.85], [-6.48, 4.2, 29.85], [-6.48, 1.67, 29.85], [-4.04, 0.4, 29.85], [-5.59, 0.28, 27.68], [-3.16, 4.08, 27.68], [-3.16, 1.55, 27.68], [-5.59, 2.81, 27.68], [-7.13, 2.69, 25.51], [-4.7, 1.43, 25.51], [-4.7, 3.96, 25.51], [-2.27, 2.69, 25.51], [-9.14, 0.76, 36.37], [-1.84, 2.03, 36.37], [-1.84, 4.56, 36.37], [-9.14, 3.3, 36.37], [-0.95, 3.18, 34.2], [-8.25, 1.91, 34.2], [-8.25, 4.44, 34.2], [-0.95, 0.64, 34.2], [-7.36, 3.06, 32.03], [-0.07, 4.32, 32.03], [-0.07, 1.79, 32.03], [-7.36, 0.52, 32.03], [-8.91, 0.4, 29.85], [-1.61, 1.67, 29.85], [-1.61, 4.2, 29.85], [-8.91, 2.93, 29.85], [-0.72, 2.81, 27.68], [-8.02, 1.55, 27.68], [-8.02, 4.08, 27.68], [-0.72, 0.28, 27.68], [-2.27, 0.16, 25.51], [-9.56, 3.96, 25.51], [-9.56, 1.43, 25.51], [-7.13, 0.16, 25.51]], "relaxed_positions_A": [[-4.87, 2.48, 6.83], [-3.24, 3.78, 7.27], [-4.86, 1.31, 7.16], [-4.86, 0.13, 7.52], [-3.24, 3.56, 9.4], [-4.87, 4.95, 9.77], [-6.49, 2.41, 9.82], [-6.49, 1.26, 10.23], [-4.86, 4.58, 11.95], [-6.49, 0.91, 12.4], [-4.86, 3.44, 12.4], [-4.86, 2.3, 12.85], [-3.24, 0.56, 14.56], [-4.86, 1.95, 15.01], [-3.24, 4.48, 15.01], [-6.49, 3.34, 15.46], [-4.86, 1.59, 17.17], [-6.49, 2.99, 17.62], [-4.86, 0.46, 17.62], [-4.86, 4.38, 18.07], [-3.26, 2.61, 19.78], [-4.88, 4.04, 20.24], [-6.48, 1.53, 20.25], [-6.48, 0.4, 20.72], [-4.87, 3.72, 22.42], [-6.5, 0.06, 22.94], [-4.8, 2.58, 22.84], [-4.75, 1.43, 23.26], [-1.62, 2.48, 6.83], [-0.0, 3.78, 7.27], [-1.62, 1.31, 7.16], [-1.62, 0.13, 7.52], [-0.0, 3.56, 9.4], [-1.62, 4.95, 9.77], [-3.24, 2.41, 9.82], [-3.24, 1.26, 10.23], [-1.62, 4.58, 11.95], [-3.24, 0.91, 12.4], [-1.62, 3.44, 12.4], [-1.62, 2.3, 12.85], [0.0, 0.56, 14.56], [-1.62, 1.95, 15.01], [0.0, 4.48, 15.01], [-3.24, 3.34, 15.46], [-1.62, 1.59, 17.17], [-3.24, 2.99, 17.62], [-1.62, 0.46, 17.62], [-1.62, 4.38, 18.07], [-9.72, 2.6, 19.78], [-1.61, 3.98, 20.23], [-3.24, 1.48, 20.22], [-3.21, 0.34, 20.67], [-1.63, 3.52, 22.39], [-3.24, 5.04, 22.79], [-1.63, 2.4, 22.89], [-1.62, 1.26, 23.35], [-8.11, 2.48, 6.83], [-6.49, 3.78, 7.27], [-8.11, 1.31, 7.16], [-8.11, 0.13, 7.52], [-6.49, 3.56, 9.4], [-8.11, 4.95, 9.77], [-0.0, 2.41, 9.82], [-0.0, 1.26, 10.23], [-8.11, 4.58, 11.95], [0.0, 0.91, 12.4], [-8.11, 3.44, 12.4], [-8.11, 2.3, 12.85], [-6.49, 0.56, 14.56], [-8.11, 1.95, 15.01], [-6.49, 4.48, 15.01], [-9.73, 3.34, 15.46], [-8.11, 1.59, 17.17], [0.0, 2.99, 17.62], [-8.11, 0.46, 17.62], [-8.11, 4.38, 18.07], [-6.48, 2.66, 19.78], [-8.1, 4.04, 20.23], [-0.01, 1.46, 20.24], [-0.03, 0.33, 20.7], [-8.07, 3.7, 22.36], [-9.73, 4.96, 22.87], [-8.19, 2.57, 22.81], [-8.29, 1.44, 23.28], [-3.98, 3.49, 36.47], [-6.42, 4.76, 36.47], [-6.42, 2.23, 36.47], [-3.98, 0.96, 36.47], [-5.53, 0.84, 34.3], [-3.1, 4.64, 34.3], [-3.1, 2.11, 34.3], [-5.53, 3.37, 34.3], [-2.21, 0.72, 32.13], [-4.64, 1.99, 32.13], [-4.64, 4.52, 32.13], [-2.21, 3.25, 32.13], [-3.69, 3.13, 29.95], [-6.13, 4.39, 29.98], [-6.14, 1.86, 29.95], [-3.7, 0.6, 29.96], [-5.18, 0.49, 27.8], [-2.75, 4.29, 27.78], [-2.81, 1.75, 27.74], [-5.2, 3.01, 27.8], [-6.69, 2.89, 25.64], [-4.34, 1.63, 25.59], [-4.28, 4.17, 25.65], [-1.87, 3.0, 25.69], [-8.85, 0.96, 36.47], [-1.55, 2.23, 36.47], [-1.55, 4.76, 36.47], [-8.85, 3.49, 36.47], [-0.66, 3.37, 34.3], [-7.96, 2.11, 34.3], [-7.96, 4.64, 34.3], [-0.66, 0.84, 34.3], [-7.07, 3.25, 32.13], [0.22, 4.52, 32.13], [0.22, 1.99, 32.13], [-7.07, 0.72, 32.13], [-8.58, 0.6, 29.95], [-1.28, 1.87, 29.95], [-1.26, 4.41, 29.94], [-8.57, 3.13, 29.98], [-0.34, 3.03, 27.8], [-7.67, 1.79, 27.79], [-7.63, 4.31, 27.85], [-0.35, 0.52, 27.73], [-1.82, 0.47, 25.46], [-9.12, 4.13, 25.7], [-9.0, 1.59, 25.4], [-6.71, 0.3, 25.75]], "largest_force_eV_per_A": 0.231}, "run_times": ["structure search with the learned potential PET-MAD and D3 (132 atoms): 311 s on 16 vCPUs (Intel Xeon).", "r²SCAN+rVV10 potentials and edges of a bulk crystal in our DFT code (4 atoms): 4 s on 16 vCPUs (AMD EPYC).", "HSE06 band edges of a bulk crystal in our DFT code (4 atoms): 6 s on 16 vCPUs (AMD EPYC).", "r²SCAN+rVV10 relaxation of a slab in our DFT code, 4 runs (48 to 132 atoms): 46 to 1,696 s each on 16 vCPUs (AMD EPYC).", "r²SCAN+rVV10 single point of a slab in our DFT code (132 atoms): 209 s on 60 vCPUs (AMD EPYC).", "r²SCAN+rVV10 single point of a slab in our DFT code, 2 runs (48 to 84 atoms): 60 to 70 s each on 16 vCPUs (AMD EPYC)."]}